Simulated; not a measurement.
{"property": "how strain changes a point defect's energies", "host": "zircon-type HfSiO4", "formula": "HfSiO4", "defect": "Ti on a site of Hf paired with an interstitial H", "symbol": "Ti_Hf–H_i", "method": "Plane-wave PAW DFT, in a supercell of 180 sites with one k-point away from Γ, Gaussian smearing of 0.01 eV and no symmetry, at 0 K and without vibrations, dispersion or spin–orbit coupling. Each charge starts from its own lowest site, structure and spin, which a search of many sites, rebonded shapes and random moves had found in r²SCAN and HSE06, without strain and with an older build. HSE06 relaxed the atoms to 0.005 eV/Å without strain, and to 0.01 at each strain of the series. DD-r²SCAN and r²SCAN each moved the atoms again, without strain. Each method has its own lattice and elastic constants, and its cutoff's middle is 510 eV in HSE06, 570 eV in DD-r²SCAN and 570 eV in r²SCAN. DD-r²SCAN is a dielectric-dependent global hybrid on r²SCAN, whose 26.9% of exact exchange is the inverse of r²SCAN's optical permittivity. Each relaxed cell was searched for lower electronic states, with an open shell's net spin held. A strained one starts from the unstrained structure and magnetic order, so another form may come lower under strain. Dipoles come from the stress less the perfect supercell's, averaged over the defect's own symmetry. Charged formation energies have Kumagai and Oba's correction, with r²SCAN's static permittivity and its slope in the strain. Their dipoles take the band edge's own slope, in place of the program's estimated offset.", "known_error": "Against measurements, and as a share of their mean size, HSE06 missed the volumes of 12 dopants in Si, Ge, GaAs and diamond by 20% on average, the pressure shifts of 16 levels in Si, Ge, GaAs and InP by 19%, and the traceless dipoles of 6 defects in Si and diamond by 26%, with every clear sign right. Most of those levels' shifts are largely the band's own. No other host was checked, and so no oxide or nitride.", "definitions": "Strain and stress are positive in tension. The conventional cell's a lies along x and its b in the plane of x and y, and tensors are listed as xx, yy, zz, yz, xz and xy. The elastic dipole is minus the formation energy's slope in the strain, with the atoms' chemical potentials fixed. The relaxation volume is that energy's slope in the pressure, where 1 Å³ is 6.24 meV/GPa. It's the crystal's change of volume at a fixed number of sites. An atom's listed neighbours are only its nearest, and may leave out bonds that are over about a tenth longer. A charged defect's values depend on where its electrons go, and have the Fermi level tied to the valence band's top unless they name the conduction band. Where a strain splits either edge, dipoles and slopes take its mean, while the series takes the highest valence state and the lowest conduction one. Under biaxial strain the crystal is a film on the named plane with a free face, and under uniaxial stress a bar along the named direction with free sides, both by linear elasticity. Slopes are for the printed orientation under each equivalent plane or direction. The series takes at each sign the one that lowers the energy most, as if the defect could turn. Each charge is oriented and turned by itself, so the difference of two charges' printed slopes needn't be a level's. The values hold only for the printed form and its copies under the host's symmetry. Any form on an unlike site or along an unlike bond wasn't strained, though it can lie close in energy and have slopes of the other sign.", "notes": ["At the charge -2: In the search this pair lay above its separated parts at every Fermi level, so it isn't bound, and would last only while they can't move.", "By the search it can also take the charge -3, at which it wasn't strained.", "All the methods share a supercell and k-point that needn't have the host's symmetry. Where an unpaired electron has nearly equal orbitals to choose from, that can pick one or turn the dipole."], "host_crystal": {"space_group": "I4_1/amd", "a_b_c_Å": {"HSE06": [6.591, 6.591, 5.958], "DD-r²SCAN": [6.552, 6.552, 5.937], "r²SCAN": [6.581, 6.581, 5.971]}, "volume_per_atom_Å3": {"HSE06": 10.78, "DD-r²SCAN": 10.62, "r²SCAN": 10.78}, "bulk_modulus_GPa": {"HSE06": 231, "DD-r²SCAN": 248, "r²SCAN": 235}, "elastic_constants_in_HSE06_GPa": {"C11": 438, "C12": 66, "C13": 155, "C33": 507, "C44": 116, "C66": 53}, "band_gap_eV": {"HSE06": 7.24, "DD-r²SCAN": 8.67, "r²SCAN": 5.99}, "gap_under_pressure_meV_per_GPa": {"HSE06": 24.6, "DD-r²SCAN": 24.3, "r²SCAN": 24.8}, "dipole_to_add_per_unit_charge_for_the_conduction_band_in_HSE06_eV": [5.8, 5.8, 5.3, 0.0, 0.0, 0.0]}, "states": [{"charge": 1, "net_spin_μB": 0, "structure_in_HSE06": {"point_group_within_0.1_Å": "1", "in_words": "One Ti has 8 O at 1.89 to 2.33 Å, and lies 0.21 Å from a site of Hf, which in the perfect crystal has 8 neighbours at a mean 2.19 Å. One H lies between the sites, with 1 O at 0.98 Å.", "nearest_atoms_Å": ["Ti -1.03 -0.62 -0.28", "H 1.04 0.62 0.28", "O 1.21 -0.34 0.25", "O -2.87 -0.59 0.14", "O -0.84 -2.57 -0.70", "O -0.83 1.38 -0.70", "O -2.02 -0.60 -2.12", "O -0.84 -1.76 1.55", "O -0.88 0.62 1.58", "O 0.40 -0.59 -2.12"]}, "Bader_charges_and_volumes_in_HSE06": "Ti +2.49 e and 7.1 Å³; H +0.64 e and 1.4 Å³; the perfect host's Hf +2.85 e and 9.4 Å³; the perfect host's O -1.54 e and 13.1 Å³; the perfect host's Si +3.30 e and 2.8 Å³", "elastic_dipole_eV": {"HSE06": [-2.0, -10.4, -5.9, 0.4, -0.4, 0.4], "DD-r²SCAN": [-2.6, -11.0, -6.4, 0.4, -0.5, 0.4], "r²SCAN": [-1.7, -9.6, -5.2, 0.4, -0.5, 0.4]}, "relaxation_volume_Å3": {"HSE06": -4.3, "DD-r²SCAN": -4.3, "r²SCAN": -3.8}, "relaxation_volume_with_the_Fermi_level_at_the_conduction_band_Å3": {"HSE06": -0.3, "DD-r²SCAN": -0.4, "r²SCAN": 0.2}, "slopes_of_the_formation_energy": {"meV_per_%_of_biaxial_strain": {"(0 0 1)": {"HSE06": 88, "DD-r²SCAN": 98, "r²SCAN": 81}}, "meV_per_%_of_strain_under_uniaxial_stress": {"[1 0 0]": {"HSE06": -2, "DD-r²SCAN": 2, "r²SCAN": -3}, "[0 1 0]": {"HSE06": 86, "DD-r²SCAN": 90, "r²SCAN": 80}}}}, {"charge": 0, "net_spin_μB": 1, "structure_in_HSE06": {"point_group_within_0.04_Å": "1", "in_words": "One Ti has 8 O at 2.03 to 2.32 Å and 1 H at 2.42 Å, and lies 0.15 Å from a site of Hf, which in the perfect crystal has 8 neighbours at a mean 2.19 Å. One H lies between the sites, with 1 O at 0.98 Å. The largest moments, in μB, are 0.90 on Ti.", "nearest_atoms_Å": ["Ti -1.00 -0.62 -0.29", "H 1.00 0.62 0.29", "O 1.21 -0.34 0.24", "O -2.98 -0.59 0.13", "O -0.87 -2.67 -0.68", "O -0.85 1.48 -0.68", "O -2.06 -0.60 -2.17", "O -0.87 -1.79 1.61", "O -0.89 0.65 1.64", "O 0.39 -0.59 -2.15"]}, "Bader_charges_and_volumes_in_HSE06": "Ti +2.16 e and 8.1 Å³; H +0.64 e and 1.4 Å³", "elastic_dipole_eV": {"HSE06": [3.0, -1.6, 0.1, 0.6, -1.3, 0.6], "DD-r²SCAN": [2.9, -1.7, 0.0, 0.6, -1.4, 0.7], "r²SCAN": [3.0, -1.3, 0.0, 0.6, -1.3, 0.7]}, "relaxation_volume_Å3": {"HSE06": 0.4, "DD-r²SCAN": 0.3, "r²SCAN": 0.4}, "slopes_of_the_formation_energy": {"meV_per_%_of_biaxial_strain": {"(0 0 1)": {"HSE06": -13, "DD-r²SCAN": -13, "r²SCAN": -17}}, "meV_per_%_of_strain_under_uniaxial_stress": {"[1 0 0]": {"HSE06": -31, "DD-r²SCAN": -30, "r²SCAN": -31}, "[0 1 0]": {"HSE06": 18, "DD-r²SCAN": 18, "r²SCAN": 15}}}}, {"charge": -2, "net_spin_μB": 1, "structure_in_HSE06": {"point_group_within_0.04_Å": "m", "in_words": "One Ti has 8 O at 2.11 to 2.31 Å and 2 Si at 2.95 to 2.96 Å, and lies on a site of Hf, which in the perfect crystal has 8 neighbours at a mean 2.19 Å. One H lies between the sites, with 2 Si at 1.59 to 1.60 Å. The largest moments, in μB, are 0.90 on Ti.", "nearest_atoms_Å": ["Ti -0.83 0.00 -1.13", "H 0.83 0.00 1.13", "Si 2.27 0.00 0.44", "Si -0.62 0.00 1.81", "O 1.27 0.00 -0.86", "O -2.90 0.00 -0.73", "O -0.80 2.09 -1.52", "O -0.81 -2.09 -1.52", "O -0.94 -1.25 0.80", "O -0.94 1.25 0.80", "O -2.03 0.00 -3.03", "O 0.42 0.00 -3.08", "Si -0.82 0.00 -4.09"]}, "Bader_charges_and_volumes_in_HSE06": "Ti +2.17 e and 8.2 Å³; H -0.75 e and 5.6 Å³", "elastic_dipole_eV": {"HSE06": [-0.6, 4.3, 11.8, 0.0, 5.4, 0.0], "DD-r²SCAN": [-1.0, 4.1, 12.1, 0.0, 5.6, 0.0], "r²SCAN": [-0.4, 4.4, 11.8, 0.0, 5.4, 0.0]}, "relaxation_volume_Å3": {"HSE06": 2.8, "DD-r²SCAN": 2.6, "r²SCAN": 2.9}, "relaxation_volume_with_the_Fermi_level_at_the_conduction_band_Å3": {"HSE06": -5.1, "DD-r²SCAN": -5.2, "r²SCAN": -5.1}, "slopes_of_the_formation_energy": {"meV_per_%_of_biaxial_strain": {"(0 0 1)": {"HSE06": 36, "DD-r²SCAN": 43, "r²SCAN": 34}}, "meV_per_%_of_strain_under_uniaxial_stress": {"[1 0 0]": {"HSE06": 43, "DD-r²SCAN": 47, "r²SCAN": 41}, "[0 1 0]": {"HSE06": -9, "DD-r²SCAN": -6, "r²SCAN": -9}}}}], "levels": [{"transition": "(+1/0)", "above_the_valence_band_eV": {"HSE06": 3.32, "DD-r²SCAN": 3.85, "r²SCAN": 2.93}, "growth_of_its_distance_from_the_valence_band_meV_per_GPa": {"HSE06": 29, "DD-r²SCAN": 29, "r²SCAN": 26}, "growth_of_its_distance_from_the_conduction_band_meV_per_GPa": {"HSE06": -4, "DD-r²SCAN": -5, "r²SCAN": -2}}, {"transition": "(0/-2)", "above_the_valence_band_eV": {"HSE06": 5.26, "DD-r²SCAN": 6.09, "r²SCAN": 4.35}, "growth_of_its_distance_from_the_valence_band_meV_per_GPa": {"HSE06": 7, "DD-r²SCAN": 7, "r²SCAN": 8}, "growth_of_its_distance_from_the_conduction_band_meV_per_GPa": {"HSE06": 17, "DD-r²SCAN": 17, "r²SCAN": 17}}], "agreement_of_the_methods": "Each of the defect's volumes and slopes has 3 methods. Of the 15 that aren't close to zero, they agree on every sign, and their range is a median 12% of the largest size. They agree on the order of the charges' volumes.", "series_in_HSE06": {"hydrostatic_pressure": {"volume_change_%": [-1.5, 0.0, 1.5], "pressure_GPa": [3.61, 0.0, -3.33], "band_gap_eV": [7.323, 7.238, 7.152], "charge_+1": {"change_in_formation_energy_meV": [-96, 0, 86], "the_same_at_the_conduction_band_meV": [-11, 0, 0], "mean_distance_from_Ti_to_its_4_nearest_O_Å": [1.998, 2.007, 2.015], "mean_distance_from_H_to_its_1_nearest_O_Å": [0.982, 0.981, 0.98]}, "charge_0": {"change_in_formation_energy_meV": [4, 0, -13], "mean_distance_from_Ti_to_its_5_nearest_O_Å": [2.121, 2.133, 2.144], "mean_distance_from_H_to_its_1_nearest_O_Å": [0.98, 0.98, 0.979]}, "charge_-2": {"change_in_formation_energy_meV": [52, 0, -68], "mean_distance_from_Ti_to_its_8_nearest_O_Å": [2.191, 2.204, 2.218], "mean_distance_from_H_to_its_2_nearest_Si_Å": [1.59, 1.598, 1.605]}, "(+1/0)_above_the_valence_band_eV": [3.42, 3.32, 3.221], "(0/-2)_above_the_valence_band_eV": [5.288, 5.236]}, "biaxial_strain_on_(0 0 1)": {"strain_%": [-2.0, -1.0, 0.0, 1.0, 2.0], "stress_GPa": [-9.11, -4.33, 0.0, 3.88, 7.31], "volume_change_per_unit_strain": 1.39, "band_gap_eV": [7.374, 7.32, 7.238, 7.15, 7.062], "rise_of_the_valence_top_beyond_its_mean_slope_meV": [-2, 1, 0, 5, 11], "charge_+1": {"change_in_formation_energy_meV": [-224, -98, 0, 80, 138], "the_same_at_the_conduction_band_meV": [-89, -16, 0, -8, -38], "mean_distance_from_Ti_to_its_4_nearest_O_Å": [1.978, 1.992, 2.007, 2.023, 2.039], "mean_distance_from_H_to_its_1_nearest_O_Å": [0.985, 0.983, 0.981, 0.979, 0.978]}, "charge_0": {"change_in_formation_energy_meV": [-8, 5, 0, -22, -59], "mean_distance_from_Ti_to_its_5_nearest_O_Å": [2.111, 2.122, 2.133, 2.143, 2.154], "mean_distance_from_H_to_its_1_nearest_O_Å": [0.982, 0.981, 0.98, 0.978, 0.977]}, "charge_-2": {"change_in_formation_energy_meV": [-110, -49, 0, 16, 11], "mean_distance_from_Ti_to_its_8_nearest_O_Å": [2.187, 2.195, 2.204, 2.214, 2.224], "mean_distance_from_H_to_its_2_nearest_Si_Å": [1.579, 1.588, 1.598, 1.607, 1.617]}, "(+1/0)_above_the_valence_band_eV": [3.537, 3.423, 3.32, 3.218, 3.123]}, "uniaxial_stress_along_[1 0 0]_unless_another_is_named": {"strain_%": [-1.0, 0.0, 1.0], "stress_GPa": [-4.05, 0.0, 3.74], "volume_change_per_unit_strain": 0.66, "band_gap_eV": [7.277, 7.238, 7.197], "charge_+1": {"direction": ["[0 1 0]", null, "[1 0 0]"], "change_in_formation_energy_meV": [-91, 0, -8], "the_same_at_the_conduction_band_meV": [-53, 0, -49], "mean_distance_from_Ti_to_its_4_nearest_O_Å": [1.995, 2.007, 2.008], "mean_distance_from_H_to_its_1_nearest_O_Å": [0.982, 0.981, 0.98]}, "charge_0": {"direction": ["[0 1 0]", null, "[1 0 0]"], "change_in_formation_energy_meV": [-22, 0, -36], "mean_distance_from_Ti_to_its_5_nearest_O_Å": [2.123, 2.133, 2.133], "mean_distance_from_H_to_its_1_nearest_O_Å": [0.98, 0.98, 0.979]}, "charge_-2": {"direction": ["[1 0 0]", null, "[0 1 0]"], "change_in_formation_energy_meV": [-48, 0, -17], "mean_distance_from_Ti_to_its_8_nearest_O_Å": [2.201, 2.204, 2.21], "mean_distance_from_H_to_its_2_nearest_Si_Å": [1.585, 1.598, 1.595]}, "(+1/0)_above_the_valence_band_eV": [3.39, 3.32, 3.293]}}, "run_times": ["HSE06 relaxation and search for lower states of the perfect supercell, in the DFT code (180 atoms): 38 s on one H200.", "HSE06 relaxation and search for lower states, in the DFT code, 3 runs (181 atoms): 47 to 54 s each on one H100.", "HSE06 relaxations and searches for lower states under strain of the perfect supercell, in the DFT code, 4 runs (180 atoms): 69 to 143 s each on one H200.", "HSE06 relaxations and searches for lower states under strain, in the DFT code, 3 runs (181 atoms): 286 to 330 s each on one H100.", "DD-r²SCAN relaxation and search for lower states of the perfect supercell, in the DFT code (180 atoms): 55 s on one H200.", "DD-r²SCAN relaxation and search for lower states, in the DFT code, 3 runs (181 atoms): 61 to 83 s each on one H100.", "r²SCAN relaxation and search for lower states of the perfect supercell, in the DFT code (180 atoms): 201 s on 16 vCPUs (AMD EPYC).", "r²SCAN relaxation and search for lower states, in the DFT code, 3 runs (181 atoms): 222 to 305 s each on 16 vCPUs (AMD EPYC 9755, Intel Xeon 6975P-C)."]}